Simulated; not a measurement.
{"property": "nucleation of a metal on a surface: a small cluster, flat against heaped", "metal": "Ti", "atoms": 3, "substrate": "bare cubic TaN(100), distorted", "series": ["Ti clusters on bare cubic TaN(100), distorted, by the number of atoms", "Clusters of 3 atoms on bare cubic TaN(100), distorted, by the metal", "Clusters of 3 Ti atoms, by the substrate"], "slab": "The slab was cut from the bulk crystal, with 3 atomic layers. The lowest is held at the bulk's places. Its cell has 96 atoms. Real cubic TaN has vacancies. This perfect, thin slab distorts, which in r²SCAN+rVV10 lifts one top N in four and lowers the energy by about 0.17 eV for each top Ta. That pattern is this cell's, not a measured one, and another functional or an adsorbate can change it. ", "method": "Plane-wave PAW DFT, with a dipole correction, a 3×3 k-mesh and 0.15 eV of Gaussian smearing, from which the energies are extrapolated to none. PBEsol (cutoff 510 eV) chose the structures. r²SCAN+rVV10 (510 eV) and RPBE (510 eV) relaxed those again wherever they give a value, with no wider search. All are on r²SCAN+rVV10's lattice. In the DFT code each final energy had a search for lower electronic states with collinear spins, which doesn't try every magnetic order. There is no spin–orbit, zero-point or thermal term, and no vibrations were calculated. The free atom is in each method's lowest state, which needn't be the real atom's.", "search": "The learned potentials PET-MAD-S v1.6.0 and PET-OMat-S v1.0.0 (with D3) and a third one relaxed 434 random, grown and altered starts, some of them as deep as the lone adatom, and any that split or came within 4.3 Å of its periodic image was dropped. PBEsol at 450 eV on a 2×2 k-mesh shifted off Γ began to relax 18 of their low structures, and went on with 5, of which 2 had the full settings. A potential also chose some of the relaxations' steps, but every structure here ends on DFT's own forces (at most 0.06 eV/Å, or 0.08 in the other relaxed methods). In RPBE and r²SCAN+rVV10 the lone adatom is a lower one, at another site or spin than the one that is printed, from a separate search for its diffusion in the same cell. The clusters had no such search, so that is left out of the agreement on the binding's sign.", "definitions": "A cluster is heaped if an atom sits on top of others, or stands over 1.2 Å above one and clearly further from the slab, so an upright one counts. Any other is called flat, and can be tilted, puckered or even three-dimensional. Either may be a saddle. One under which a bond of the slab has parted counts apart, as reacted. Reactions, alloying and defects weren't searched for. But for their difference, the energies are of the lower of flat and heaped, and a positive binding is a gain.", "known_errors": "This method missed our own marks against measurements. In r²SCAN+rVV10, dimers' binding on metals had a median error of 47% (0.09 eV; always guessing the measured median gives 34%), too strong in 6 of 14, with the right sign in 10 of 11 changes over 0.1 eV. Lone atoms' binding, nearly all on metals, had a median error of 26% (0.53 eV; always guessing the measured median gives 15%), too strong in 21 of 26, with the right sign in 48 of 62 changes over 0.1 eV. Whether the flat cluster of six is the lower gave the observed wetting in 50 of 59 pairs, and wrongly said 'wets' in 9 and 'does not wet' in 0, while guessing that metals alone are wetted gets 50. No nitride, silica or passivated face was among these. A search of twice the effort from another seed, on 25 random pairs of this sort, ended over 0.1 eV lower for 8 of 129 structures and as much higher for 1 (by at most 1.2 eV, or 11% of that one's binding against free atoms). It found 6 forms that the first hadn't, and missed 3. With a denser mesh (and a metal one layer thicker) or a wider sheet, the binding per atom of 12 clusters of four against free atoms moved by at most 0.09 eV (2%). Heaped less flat moved by at most 0.11 eV (10% of its mean size), but for one case whose new search missed the lowest heap, by 2.0 eV.", "doubts": ["Some of these results are doubtful; see the notes after them."], "energies_eV": {"binding per atom, against lone adatoms": {"PBEsol": 0.79, "r²SCAN+rVV10": 0.56, "RPBE": 0.32}, "binding of the last atom, against a lone adatom": {"PBEsol": 1.11, "r²SCAN+rVV10": 0.8, "RPBE": 0.63}, "energy per atom over the bulk metal": {"PBEsol": 0.77, "r²SCAN+rVV10": 0.76, "RPBE": 0.92}, "binding per atom, against free atoms": {"PBEsol": 5.05, "r²SCAN+rVV10": 4.11, "RPBE": 3.89}}, "forms_not_found": {"heaped": "Of the heaped structures that PBEsol followed, 1 became flat."}, "reacted_over_the_lowest_intact_in_PBEsol_eV": -0.91, "structures_in_PBEsol": {"surface_cell_ang": [[12.41, 0.0], [0.0, 12.41]], "flat": {"shape": "planar", "raised_atoms": 0, "distances_between_neighbours_ang": [2.69, 2.71], "each_atom's_nearest_in_the_slab_ang": ["N 1.91", "N 1.91", "N 1.92"], "heights_over_the_clean_slab's_highest_atom_but_H_ang": [1.55, 1.53, 1.56], "largest_move_of_a_slab_atom_but_H_ang": 0.35, "bader_charge_e": 1.78, "atoms'_Hirshfeld_moments_muB": [0.4, 0.2, 0.2], "moment_of_the_cell_muB": 0.9, "work_function_eV": 3.26, "binding_within_the_cluster_lifted_off_and_frozen_eV": 4.39, "binding_of_that_frozen_cluster_to_the_slab_eV": 10.77, "distance_to_its_periodic_image_ang": 9.7, "atoms_from_its_middle_ang": ["Ti 0.98 -1.86 0.00", "Ti 0.86 0.83 -0.01", "Ti -1.84 1.03 0.01"], "nearest_slab_atoms_ang": ["N 1.09 1.04 -1.89", "N 1.03 -2.11 -1.90", "N -2.14 1.07 -1.88", "Ta -0.66 -0.60 -1.80", "Ta -0.53 2.67 -1.83", "Ta 2.76 -0.59 -1.83", "Ta 2.73 -3.61 -1.89", "Ta -0.61 -3.74 -1.91", "Ta -3.65 -0.62 -1.92", "Ta -3.68 2.69 -1.91", "Ta 2.72 2.69 -1.92"]}, "reacted": {"shape": "planar", "distances_between_neighbours_ang": [2.66, 3.12, 3.15], "each_atom's_nearest_in_the_slab_ang": ["N 1.91, N 1.93", "N 1.96, N 1.99", "N 1.96, N 1.97"], "heights_over_the_clean_slab's_highest_atom_but_H_ang": [1.86, 1.58, 1.59], "slab_bonds_parted": {"N–Ta": 6}, "largest_move_of_a_slab_atom_but_H_ang": 1.68, "bader_charge_e": 2.86, "atoms'_Hirshfeld_moments_muB": [0.0, 0.0, 0.0], "moment_of_the_cell_muB": 0.0, "work_function_eV": 3.16, "distance_to_its_periodic_image_ang": 9.7, "atoms_from_its_middle_ang": ["Ti -1.88 0.00 0.18", "Ti 0.95 1.33 -0.10", "Ti 0.93 -1.33 -0.09"], "nearest_slab_atoms_ang": ["N -0.99 -1.56 -0.48", "N -0.98 1.56 -0.50", "N 1.07 -1.56 -2.02", "N 1.09 1.54 -2.04", "Ta -0.56 -0.01 -2.03", "Ta 2.73 -0.03 -1.98", "Ta -0.71 3.00 -1.94", "Ta -3.88 0.01 -2.08", "Ta -0.75 -3.01 -1.96", "Ta 2.59 3.24 -2.02", "Ta 2.60 -3.20 -2.03"]}}, "lone_adatom": {"binding_against_the_free_atom_eV": {"PBEsol": 4.27, "r²SCAN+rVV10": 3.56, "RPBE": 3.58}, "in_PBEsol": {"each_atom's_nearest_in_the_slab_ang": ["N 1.85"], "heights_over_the_clean_slab's_highest_atom_but_H_ang": [1.47], "largest_move_of_a_slab_atom_but_H_ang": 0.15, "bader_charge_e": 0.67, "atoms'_Hirshfeld_moments_muB": [0.0], "moment_of_the_cell_muB": 0.0, "work_function_eV": 3.2}}, "free_atom's_unpaired_electrons": {"PBEsol": 4.0, "r²SCAN+rVV10": 4.0, "RPBE": 3.7}, "bulk_metal_cohesive_energy_eV": {"PBEsol": 5.82, "r²SCAN+rVV10": 4.88, "RPBE": 4.81}, "clean_slab_in_PBEsol": {"work_function_eV": 3.39}, "other_runs": "Those of the lone adatom, the clean slab and the other references are in this pair's record of two atoms, and each smaller cluster's in its own.", "notes_on_the_results": {"doubts": ["The lone adatom is only metastable. A separate search found one that stretches or opens a bond of the surface, and is more strongly bound by 0.47 eV in r²SCAN+rVV10 (12% of its binding).", "With 2 and 3 Ti a reacted structure lies lower in PBEsol, so the intact ones that the energies use are only metastable.", "The clean slab is magnetic in r²SCAN+rVV10, which may be an artefact, and the energies there include whatever of that magnetism the metal quenches."]}, "run_times": ["relaxations with a learned potential, and not DFT, 3 runs (99 atoms): 2 to 20 s each on one shared H100.", "search for a cluster's structures on the learned potential PET-MAD-S v1.6.0 (99 atoms): 301 s on 8 vCPUs (AMD EPYC).", "search for a cluster's structures on the learned potential PET-OMat-S v1.0.0 (99 atoms): 535 s on 8 vCPUs (AMD EPYC).", "PBEsol points of a first look at a cluster, in the DFT code, 5 runs (99 atoms): 186 to 236 s each on 16 vCPUs (AMD EPYC).", "PBEsol points of a first look at a cluster (first steps chosen on PET-MAD-S v1.6.0, corrected to them), in the DFT code, 3 runs (99 atoms): 259 to 294 s each on 16 vCPUs (AMD EPYC).", "PBEsol points of a first look at a cluster (first steps chosen on PET-OMat-S v1.0.0, corrected to them), in the DFT code, 5 runs (99 atoms): 217 to 348 s each on 16 vCPUs (AMD EPYC).", "PBEsol points that relax a cluster (first steps chosen on PET-MAD-S v1.6.0, corrected to them), in the DFT code, 3 runs (99 atoms): 271 to 357 s each on 8 vCPUs (AMD EPYC).", "PBEsol points that relax a cluster, in the DFT code (99 atoms): 261 s on 16 vCPUs (AMD EPYC).", "PBEsol points that relax a cluster, with the search for lower states, in the DFT code (99 atoms): 760 s on 32 vCPUs (AMD EPYC).", "PBEsol points that relax a cluster, with the search for lower states (first steps chosen on PET-MAD-S v1.6.0, corrected to them), in the DFT code (99 atoms): 553 s on 32 vCPUs (AMD EPYC).", "search for a cluster's structures at the lone adatom's depth, on the learned potential PET-MAD-S v1.6.0 (99 atoms): 84 s on 16 vCPUs (Intel Xeon).", "search for a cluster's structures at the lone adatom's depth, on the learned potential PET-OMat-S v1.0.0 (99 atoms): 79 s on 16 vCPUs (AMD EPYC).", "PBEsol points of a first look at a cluster (first steps chosen on PET-MAD-S v1.6.0, corrected to them), in the DFT code, 3 runs (99 atoms): 26 to 44 s each on one H100.", "PBEsol points of a first look at a cluster (first steps chosen on PET-OMat-S v1.0.0, corrected to them), in the DFT code, 2 runs (99 atoms): 35 to 38 s each on one H100.", "PBEsol points that relax a cluster (first steps chosen on PET-MAD-S v1.6.0, corrected to them), in the DFT code (99 atoms): 37 s on one H100.", "r²SCAN+rVV10 points that relax a cluster, with the search for lower states, in the DFT code, 2 runs (99 atoms): 2,254 to 5,497 s each on 32 vCPUs (AMD EPYC, Intel Xeon).", "RPBE points that relax a cluster, with the search for lower states, in the DFT code (99 atoms): 3,525 s on 32 vCPUs (Intel Xeon).", "PBEsol single points of a cluster lifted off its slab, with the search for lower states, in the DFT code (3 atoms): 48 s on 8 vCPUs (AMD EPYC)."]}